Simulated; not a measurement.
{"series": "Diffusion of W along the Σ11 (113)[1-10] symmetric tilt boundary of metals", "what_changes": "the host", "about": "These values are gathered from the members' own records, and the series may have further members that aren't given here. A pair of members is compared in the methods that have both. The methods disagree on it if two put it in opposite orders, each by more than any stated margin, and it's otherwise too close to tell if one is within that margin. Signs are counted likewise. A percentage is null where the mean size is within the margin. Agreement between methods doesn't show that they're right.", "quantities": [{"quantity": "activation energy in the easiest direction, in eV", "methods_and_checks": [{"for": ["Co (fcc)"], "about": "Each activation energy counts from the lowest state in its own cell, so a boundary that binds the mover can have a higher one than the crystal and still carry more. H, B, C, N and O were made to travel only as interstitials. This sort missed its lab check, of activation energies in metals. Differences between guests in one metal were off by 0.41 eV, or 148% of their measured size. Differences between metals' self-diffusion were off by 0.50 eV, or 54% of their measured size. Most guests' measurements are of the triple product, which includes segregation, and were compared with the route's top over the guest in the perfect crystal. The median of three of our higher-energy boundaries stood for a polycrystal. Each was taken in its easiest direction, though a real polycrystal needs the harder ones too."}, {"for": ["Cu (fcc)", "Mo (bcc)", "Rh (fcc)", "Ir (fcc)"], "about": "r²SCAN forms and saddles in the DFT code, from a learned potential's search, with the other methods as single points on those structures, scaled to their own lattices. They're at 0 K, with one defect in a small periodic cell. Each activation energy counts from the lowest state in its own cell, so a boundary that binds the mover can have a higher one than the crystal and still carry more. H, B, C, N and O were made to travel only as interstitials. This sort missed its lab check, of activation energies in metals. Differences between guests in one metal were off by 0.41 eV, or 148% of their measured size. Differences between metals' self-diffusion were off by 0.50 eV, or 54% of their measured size. Most guests' measurements are of the triple product, which includes segregation, and were compared with the route's top over the guest in the perfect crystal. The median of three of our higher-energy boundaries stood for a polycrystal. Each was taken in its easiest direction, though a real polycrystal needs the harder ones too."}], "members": [{"member": "Co (fcc)"}, {"member": "Cu (fcc)", "r²SCAN": 1.68, "PBEsol": 1.76, "RPBE": 1.55}, {"member": "Mo (bcc)", "r²SCAN": 2.34, "PBEsol": 2.36, "RPBE": 2.21}, {"member": "Rh (fcc)", "r²SCAN": 2.63, "PBEsol": 2.84, "RPBE": 2.47}, {"member": "Ir (fcc)", "r²SCAN": 2.91, "PBEsol": 3.15, "RPBE": 2.75}]}, {"quantity": "segregation energy of the lowest state, in eV (negative where it's bound)", "methods_and_checks": [{"for": ["Co (fcc)"], "about": "Each activation energy counts from the lowest state in its own cell, so a boundary that binds the mover can have a higher one than the crystal and still carry more. H, B, C, N and O were made to travel only as interstitials. This sort missed its lab check, of activation energies in metals. Differences between guests in one metal were off by 0.41 eV, or 148% of their measured size. Differences between metals' self-diffusion were off by 0.50 eV, or 54% of their measured size. Most guests' measurements are of the triple product, which includes segregation, and were compared with the route's top over the guest in the perfect crystal. The median of three of our higher-energy boundaries stood for a polycrystal. Each was taken in its easiest direction, though a real polycrystal needs the harder ones too."}, {"for": ["Cu (fcc)", "Mo (bcc)", "Rh (fcc)", "Ir (fcc)"], "about": "r²SCAN forms and saddles in the DFT code, from a learned potential's search, with the other methods as single points on those structures, scaled to their own lattices. They're at 0 K, with one defect in a small periodic cell. Each activation energy counts from the lowest state in its own cell, so a boundary that binds the mover can have a higher one than the crystal and still carry more. H, B, C, N and O were made to travel only as interstitials. This sort missed its lab check, of activation energies in metals. Differences between guests in one metal were off by 0.41 eV, or 148% of their measured size. Differences between metals' self-diffusion were off by 0.50 eV, or 54% of their measured size. Most guests' measurements are of the triple product, which includes segregation, and were compared with the route's top over the guest in the perfect crystal. The median of three of our higher-energy boundaries stood for a polycrystal. Each was taken in its easiest direction, though a real polycrystal needs the harder ones too."}], "members": [{"member": "Co (fcc)"}, {"member": "Cu (fcc)", "r²SCAN": -0.19, "PBEsol": -0.2, "RPBE": -0.12}, {"member": "Mo (bcc)", "r²SCAN": 0.01, "PBEsol": 0.01, "RPBE": 0.01}, {"member": "Rh (fcc)", "r²SCAN": 0.0, "PBEsol": -0.01, "RPBE": 0.0}, {"member": "Ir (fcc)", "r²SCAN": -0.05, "PBEsol": -0.05, "RPBE": -0.05}]}, {"quantity": "activation energy in the easiest direction less the perfect crystal's, in eV", "methods_and_checks": [{"for": ["Co (fcc)"], "about": "Each activation energy counts from the lowest state in its own cell, so a boundary that binds the mover can have a higher one than the crystal and still carry more. H, B, C, N and O were made to travel only as interstitials. This sort missed its lab check, of activation energies in metals. Differences between guests in one metal were off by 0.41 eV, or 148% of their measured size. Differences between metals' self-diffusion were off by 0.50 eV, or 54% of their measured size. Most guests' measurements are of the triple product, which includes segregation, and were compared with the route's top over the guest in the perfect crystal. The median of three of our higher-energy boundaries stood for a polycrystal. Each was taken in its easiest direction, though a real polycrystal needs the harder ones too."}, {"for": ["Cu (fcc)", "Mo (bcc)", "Rh (fcc)", "Ir (fcc)"], "about": "r²SCAN forms and saddles in the DFT code, from a learned potential's search, with the other methods as single points on those structures, scaled to their own lattices. They're at 0 K, with one defect in a small periodic cell. Each activation energy counts from the lowest state in its own cell, so a boundary that binds the mover can have a higher one than the crystal and still carry more. H, B, C, N and O were made to travel only as interstitials. This sort missed its lab check, of activation energies in metals. Differences between guests in one metal were off by 0.41 eV, or 148% of their measured size. Differences between metals' self-diffusion were off by 0.50 eV, or 54% of their measured size. Most guests' measurements are of the triple product, which includes segregation, and were compared with the route's top over the guest in the perfect crystal. The median of three of our higher-energy boundaries stood for a polycrystal. Each was taken in its easiest direction, though a real polycrystal needs the harder ones too."}], "members": [{"member": "Co (fcc)"}, {"member": "Cu (fcc)", "r²SCAN": -0.59, "PBEsol": -0.6, "RPBE": -0.56}, {"member": "Mo (bcc)", "r²SCAN": -2.38, "PBEsol": -2.11, "RPBE": -2.0}, {"member": "Rh (fcc)", "r²SCAN": -1.54, "PBEsol": -1.6, "RPBE": -1.44}, {"member": "Ir (fcc)", "r²SCAN": -1.96, "PBEsol": -2.01, "RPBE": -1.83}]}, {"quantity": "activation energy of that mover's dilute flux in the easiest direction less the perfect crystal's, in eV (with the segregation energy counted)", "methods_and_checks": [{"for": ["Co (fcc)"], "about": "Each activation energy counts from the lowest state in its own cell, so a boundary that binds the mover can have a higher one than the crystal and still carry more. H, B, C, N and O were made to travel only as interstitials. This sort missed its lab check, of activation energies in metals. Differences between guests in one metal were off by 0.41 eV, or 148% of their measured size. Differences between metals' self-diffusion were off by 0.50 eV, or 54% of their measured size. Most guests' measurements are of the triple product, which includes segregation, and were compared with the route's top over the guest in the perfect crystal. The median of three of our higher-energy boundaries stood for a polycrystal. Each was taken in its easiest direction, though a real polycrystal needs the harder ones too."}, {"for": ["Cu (fcc)", "Mo (bcc)", "Rh (fcc)", "Ir (fcc)"], "about": "r²SCAN forms and saddles in the DFT code, from a learned potential's search, with the other methods as single points on those structures, scaled to their own lattices. They're at 0 K, with one defect in a small periodic cell. Each activation energy counts from the lowest state in its own cell, so a boundary that binds the mover can have a higher one than the crystal and still carry more. H, B, C, N and O were made to travel only as interstitials. This sort missed its lab check, of activation energies in metals. Differences between guests in one metal were off by 0.41 eV, or 148% of their measured size. Differences between metals' self-diffusion were off by 0.50 eV, or 54% of their measured size. Most guests' measurements are of the triple product, which includes segregation, and were compared with the route's top over the guest in the perfect crystal. The median of three of our higher-energy boundaries stood for a polycrystal. Each was taken in its easiest direction, though a real polycrystal needs the harder ones too."}], "members": [{"member": "Co (fcc)"}, {"member": "Cu (fcc)", "r²SCAN": -0.78, "PBEsol": -0.8, "RPBE": -0.68}, {"member": "Mo (bcc)", "r²SCAN": -2.36, "PBEsol": -2.09, "RPBE": -1.99}, {"member": "Rh (fcc)", "r²SCAN": -1.54, "PBEsol": -1.61, "RPBE": -1.44}, {"member": "Ir (fcc)", "r²SCAN": -2.0, "PBEsol": -2.07, "RPBE": -1.88}]}]}